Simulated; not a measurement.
{"subject": "Segregation of Ti to the Σ7 (321)[-111] symmetric tilt boundary of Ir (fcc)", "series": ["Guests at the Σ7 (321)[-111] symmetric tilt boundary of Ir (fcc), in which the guest changes", "Ti at the grain boundaries of Ir (fcc), in which the boundary changes", "Ti at the Σ7 (321)[-111] symmetric tilt boundary of fcc metals, in which the host changes"], "method": "Plane-wave PAW r²SCAN, at a cutoff of 570 eV, with no spin–orbit coupling, zero-point energy or entropy. The periodic cell has 144 sites and one guest for every 0.83 nm² of the boundary, 8.6 Å from its images. Its size is fixed, and its second boundary, whose atoms are held, is 12.6 Å away. The learned potential PET-MAD proposed forms at the boundary from 22 starts. r²SCAN relaxed 6 of those forms, mostly the likeliest to be lowest. The perfect crystal, in a cell of 108 sites, was searched likewise. The starts had the guest both on sites and in holes, and an atom that it replaces goes to the perfect crystal. A guest beside a vacancy wasn't tried, and a large one may lie lower there. Relaxations ran to 0.015 eV/Å, looser than the program's default, on 5 k-points with a Gaussian smearing of 0.25 eV. Each energy is a single point on 29 k-points, at a smearing of 0.15 eV, with a search for lower electronic states, extrapolated to no smearing. In those the program solves a few k-points and interpolates to the rest, which isn't its default, and the search's trials take a coarser mesh. The other cells' meshes are about as dense. The other methods are such single points on r²SCAN's lowest structures, scaled to their own volume of Ir: PBEsol (330 eV, lengths × 0.9959) and RPBE (330 eV, lengths × 1.011). Neighbours are an element's atoms up to 1.25 times as far as its nearest. A segregation energy is a form's energy less that of the guest's lowest form in the perfect crystal, so a negative one means that the boundary binds it. Whether the guest would dissolve or precipitate isn't tested.", "known_errors": "In our tests on 14 cases in metals, twice the area moved the lowest segregation energy by 0.04 eV on average (6% of the mean size, and at most 0.20 eV), and the change in the work of separation by 0.05 eV on average (5% of the mean size, and at most 0.39 eV). Harder searches on other potentials found a form over 0.05 eV lower, in the bulk or at the boundary, in none of 40 random cases, and on the faces in 1 of 40.", "lab_check": "This sort missed its lab check, of segregation energies in metals. Differences between guests' enthalpies in one metal were off by 0.43 eV, or 139% of their measured size. The median of three of our higher-energy boundaries stood for a polycrystal. Ours is the lowest site's energy at 0 K, while a measurement is made hot, and averages over many sites.", "clean_boundary": {"method": "r²SCAN", "crystal": "fcc", "sigma": 7, "disorientation_deg": 38.21, "energy_J_m2": 1.521, "excess_volume_A": 0.28, "work_of_separation_J_m2": 4.77, "roomiest_hole_radius_A": 2.17, "roomiest_hole_radius_in_the_bulk_A": 1.92, "repeat_in_coincidence_cells": 1, "found_by": "A search of 1,725 trials on interatomic potentials, ranked by the learned PET-MAD, varied the grains' slide, the boundary's number of atoms and its repeat, at the crystal's composition. r²SCAN relaxed the lowest candidates, and this is the lowest of those that ended soundly, or the simplest that ties with it."}, "in_the_perfect_crystal": [{"form": "in place of Ir", "r²SCAN": {"site_without_the_guest": {"neighbours": "12 Ir at a mean 2.72 Å", "Voronoi_volume_A3": 14.2}, "guest_to_neighbours_A": {"Ir": [2.7, 2.7, 2.7, 2.7, 2.7, 2.7, 2.7, 2.71, 2.71, 2.71, 2.71, 2.71]}, "guest_Voronoi_volume_A3": 14.0, "largest_move_of_the_host_A": 0.03, "guest_Bader_charge_e": 1.62}}], "at_the_boundary": [{"form": "in place of Ir, 2.0 Å from the plane", "such_places_per_nm2": 7.23, "r²SCAN": {"site_without_the_guest": {"neighbours": "12 Ir at a mean 2.78 Å", "Voronoi_volume_A3": 15.1}, "guest_to_neighbours_A": {"Ir": [2.62, 2.65, 2.68, 2.69, 2.76, 2.77, 2.77, 2.77, 2.78, 2.82, 2.88, 3.08]}, "guest_Voronoi_volume_A3": 15.2, "largest_move_of_the_host_A": 0.08, "guest_Bader_charge_e": 1.63, "segregation_energy_eV": -0.03}}, {"form": "in place of Ir, 0.9 Å from the plane (the roomiest site)", "such_places_per_nm2": 7.23, "r²SCAN": {"site_without_the_guest": {"neighbours": "10 Ir at a mean 2.72 Å", "Voronoi_volume_A3": 15.6}, "guest_to_neighbours_A": {"Ir": [2.51, 2.54, 2.62, 2.66, 2.7, 2.71, 2.83, 2.94, 3.01, 3.07, 3.07]}, "guest_Voronoi_volume_A3": 15.9, "largest_move_of_the_host_A": 0.1, "guest_Bader_charge_e": 1.62, "segregation_energy_eV": 0.01}}, {"form": "in place of Ir, 3.5 Å from the plane", "such_places_per_nm2": 7.23, "r²SCAN": {"site_without_the_guest": {"neighbours": "12 Ir at a mean 2.73 Å", "Voronoi_volume_A3": 14.4}, "guest_to_neighbours_A": {"Ir": [2.69, 2.7, 2.7, 2.7, 2.71, 2.71, 2.71, 2.71, 2.72, 2.73, 2.75, 2.75]}, "guest_Voronoi_volume_A3": 14.2, "largest_move_of_the_host_A": 0.07, "guest_Bader_charge_e": 1.62, "segregation_energy_eV": 0.05}}, {"form": "in place of Ir, 3.0 Å from the plane (the tightest site)", "such_places_per_nm2": 7.23, "r²SCAN": {"site_without_the_guest": {"neighbours": "12 Ir at a mean 2.70 Å", "Voronoi_volume_A3": 14.0}, "guest_to_neighbours_A": {"Ir": [2.6, 2.6, 2.69, 2.69, 2.7, 2.7, 2.71, 2.72, 2.72, 2.73, 2.74, 2.75]}, "guest_Voronoi_volume_A3": 13.8, "largest_move_of_the_host_A": 0.06, "guest_Bader_charge_e": 1.61, "segregation_energy_eV": 0.12}}, {"form": "in place of Ir, 2.5 Å from the plane", "such_places_per_nm2": 7.23, "r²SCAN": {"site_without_the_guest": {"neighbours": "11 Ir at a mean 2.70 Å", "Voronoi_volume_A3": 14.7}, "guest_to_neighbours_A": {"Ir": [2.59, 2.61, 2.66, 2.68, 2.71, 2.72, 2.72, 2.74, 2.74, 2.75, 2.81]}, "guest_Voronoi_volume_A3": 14.8, "largest_move_of_the_host_A": 0.07, "guest_Bader_charge_e": 1.61, "segregation_energy_eV": 0.27}}, {"form": "in place of Ir, 1.4 Å from the plane", "such_places_per_nm2": 7.23, "r²SCAN": {"site_without_the_guest": {"neighbours": "11 Ir at a mean 2.73 Å", "Voronoi_volume_A3": 15.2}, "guest_to_neighbours_A": {"Ir": [2.54, 2.65, 2.66, 2.68, 2.73, 2.75, 2.75, 2.8, 2.8, 2.86, 2.93]}, "guest_Voronoi_volume_A3": 15.4, "largest_move_of_the_host_A": 0.13, "guest_Bader_charge_e": 1.6, "segregation_energy_eV": 0.44}}], "lowest_form": {"segregation_energy_eV": {"r²SCAN": -0.03, "PBEsol": -0.04, "RPBE": -0.04}, "agreement": "In r²SCAN, PBEsol and RPBE the value is within 0.05 eV of zero."}, "cohesion": {"method": "The cell is parted at the weakest cut that was found for the clean boundary (others may be as weak) by 13 Å of vacuum, with a dipole correction, and relaxed. The change in the work of separation is the guest's energy on the faces less that in its lowest form at the boundary (Rice and Wang's measure), so a positive one strengthens it and a negative one embrittles it. This is ideal brittle parting, with no plasticity, and it matters only as far as the guest gathers there. r²SCAN relaxed 4 of the potential's forms on the faces. Some places that would also draw an added Ir atom out of the perfect crystal aren't counted for an added guest.", "lab_check": "This sort passed its lab check, of the sign of a guest's effect on cohesion in metals. Most of those measurements are loose, and the size of the change is unchecked.", "with_the_guest_in_its_lowest_form_on_or_just_under_either_face": {"form": "in place of Ir, 2.4 Å beneath the outermost plane of a face", "r²SCAN": {"site_without_the_guest": {"neighbours": "12 Ir at a mean 2.70 Å", "Voronoi_volume_A3": 14.0}, "guest_to_neighbours_A": {"Ir": [2.49, 2.6, 2.64, 2.7, 2.71, 2.72, 2.72, 2.73, 2.74, 2.75, 2.75, 2.77]}, "guest_Voronoi_volume_A3": 13.8, "largest_move_of_the_host_A": 0.04, "guest_Bader_charge_e": 1.63, "change_in_work_function_eV": -0.02, "segregation_energy_eV": -0.37}, "change_in_work_of_separation_eV_per_guest": {"r²SCAN": -0.34, "PBEsol": -0.33, "RPBE": -0.3}, "at_this_coverage": {"r²SCAN": {"J_m2": -0.07, "percent_of_the_clean_work": -1.4}}, "agreement": "The methods agree on the sign. In r²SCAN, PBEsol and RPBE it lowers the work of separation of the boundary. They span 0.04 eV, or 12% of the largest."}, "with_the_guest_left_where_that_cut_finds_it": {"form": "in place of Ir, 1.3 Å beneath the outermost plane of a face, though open to the vacuum", "r²SCAN": {"site_without_the_guest": {"neighbours": "10 Ir at a mean 2.71 Å"}, "guest_to_neighbours_A": {"Ir": [2.65, 2.68, 2.69, 2.7, 2.72, 2.73, 2.75, 2.77, 2.78, 2.78]}, "largest_move_of_the_host_A": 0.05, "guest_Bader_charge_e": 1.61, "change_in_work_function_eV": -0.04, "segregation_energy_eV": 0.22}, "change_in_work_of_separation_eV_per_guest": {"r²SCAN": 0.25, "PBEsol": 0.24, "RPBE": 0.26}, "at_this_coverage": {"r²SCAN": {"J_m2": 0.05, "percent_of_the_clean_work": 1.0}}, "agreement": "The methods agree on the sign. In r²SCAN, PBEsol and RPBE it raises the work of this parting, which isn't the easiest. They span 0.02 eV, or 8% of the largest."}}, "structure": {"about": "The lowest form at the boundary, relaxed in r²SCAN, in Å, from the guest outwards. The boundary is normal to z.", "cell": [[8.88, -4.153, 0.0], [2.22, 8.306, 0.0], [0.0, 0.0, 25.233]], "atoms": "Ti 0.00 0.00 0.00; Ir -0.05 -2.59 0.38; Ir 2.28 0.31 1.30; Ir -1.17 0.34 2.39; Ir 2.17 -1.44 -0.67; Ir 2.18 1.23 -1.16; Ir -0.04 -1.73 -2.16; Ir -2.23 1.59 0.41; Ir -2.23 -0.25 -1.63; Ir -0.06 2.70 -0.67; Ir -0.04 0.91 -2.67; Ir -2.39 -1.32 0.93; Ir 0.87 -1.31 2.65; Ir 2.02 2.79 0.95; Ir 1.04 1.57 3.21; Ir -2.24 -2.90 -1.16; Ir 2.16 -0.55 -3.22; Ir -2.26 2.40 -2.17; Ir -1.30 2.85 2.72; Ir 4.27 -1.33 0.93; Ir -4.43 0.32 1.28; Ir 1.09 -3.84 2.34; Ir 0.00 4.47 1.29; Ir 2.20 -4.11 -0.15; Ir -1.20 -1.45 4.29; Ir 4.40 -0.26 -1.65; Ir 4.42 1.60 0.40; Ir -0.04 -4.42 -1.66; Ir 2.17 -3.22 -2.68; Ir -4.44 1.21 -1.16; Ir -2.24 4.19 -0.14; Ir -4.48 -1.45 -0.66; Ir 2.16 2.11 -3.73; Ir -2.27 -2.03 -3.73; Ir -2.26 0.63 -4.21; Ir -0.05 3.59 -3.23; Ir -0.06 -0.86 -4.75; Ir 3.29 0.03 3.80; Ir -3.41 0.03 3.79; Ir -1.18 1.23 4.81; Ir 3.27 -2.56 3.21; Ir -3.38 -2.58 3.23; Ir 1.04 -0.26 5.28; Ir 4.41 2.42 -2.19; Ir -0.04 -3.54 -4.24; Ir -0.05 1.81 -5.27; Ir -4.51 -0.56 -3.24; Ir 1.03 -2.92 4.78; Ir -1.16 -4.12 3.77; Ir 3.25 2.70 4.29; Ir -3.35 4.48 2.35; Ir 4.39 -2.03 -3.73; Ir -3.42 2.70 4.29; Ir 4.40 0.63 -4.21; Ir 2.17 -2.35 -5.25; Ir 2.17 0.32 -5.75; Ir -2.26 5.08 -2.69; Ir -2.28 3.28 -4.76; Ir 1.03 2.40 5.81; Ir -1.18 3.90 5.30; Ir -2.28 -1.15 -6.29; Ir 3.15 -5.46 2.70; Ir 3.24 -1.75 5.82; Ir -3.41 -1.75 5.82; Ir -1.19 -0.55 6.86; Ir 3.25 0.93 6.33; Ir -1.18 -3.23 6.33; Ir -3.41 0.93 6.33; Ir 2.17 -5.02 -4.77; Ir -0.05 -2.63 -6.80; Ir -0.05 4.48 -5.76; Ir 2.17 3.00 -6.29; Ir -4.49 -2.36 -5.25; Ir -4.49 0.32 -5.76; Ir -0.07 0.02 -7.33; Ir -2.28 1.52 -6.80; Ir 3.25 -4.41 5.30; Ir 1.03 -2.03 7.37; Ir 4.38 -1.16 -6.29; Ir -1.19 2.12 7.38; Ir 1.04 0.63 7.85; Ir -3.40 5.38 4.79; Ir 4.39 1.52 -6.80; Ir 2.15 -1.46 -7.82; Ir -0.07 2.69 -7.82; Ir 1.03 -4.70 6.86; Ir -3.41 3.60 6.86; Ir 2.15 -4.13 -7.33; Ir 2.16 1.22 -8.32; Ir -2.29 4.18 -7.33; Ir 3.25 -0.86 8.40; Ir 1.03 3.29 8.40; Ir -3.41 -0.86 8.40; Ir -2.28 -2.93 -8.33; Ir -2.32 -0.26 -8.84; Ir -4.51 -1.46 -7.82; Ir 3.26 -3.52 7.86; Ir -1.18 -2.35 8.89; Ir -1.18 4.79 7.86; Ir -1.18 0.32 9.39; Ir -4.50 1.22 -8.33; Ir -0.08 -1.82 -9.39; Ir 3.26 1.80 8.88; Ir -3.40 1.80 8.89; Ir 4.34 -0.26 -8.84; Ir -0.09 -4.42 -8.84; Ir -2.30 2.34 -9.39; Ir 0.05 1.08 -9.91; Ir 1.04 -1.15 9.93; Ir 3.25 -6.18 7.37; Ir 1.04 -3.83 9.39; Ir -1.18 3.00 9.93; Ir 2.10 -0.55 -10.26; Ir 1.04 1.52 10.43; Ir 4.35 2.34 -9.39; Ir 2.27 -3.07 -9.91; Ir -0.12 3.60 -10.26; Ir -3.40 4.48 9.39; Ir -4.56 -0.55 -10.26; Ir 3.26 -2.63 10.44; Ir -3.40 -2.64 10.44; Ir -1.23 -0.55 -11.33; Ir -2.17 5.24 -9.91; Ir 3.25 0.03 10.96; Ir -3.41 0.03 10.96; Ir -1.19 -1.46 11.46; Ir 3.26 -5.31 9.93; Ir 1.03 4.18 10.96; Ir -1.17 1.22 11.96; Ir -1.06 -3.07 -11.68; Ir -3.28 1.08 -11.68; Ir 3.38 1.08 -11.68; Ir 3.25 2.70 11.46; Ir -3.41 2.70 11.46; Ir 0.99 -4.71 -11.33; Ir 1.05 -2.93 11.96; Ir -3.45 3.60 -11.33; Ir 1.03 2.34 -12.20; Ir 1.02 -0.26 12.48; Ir 3.24 -1.82 -12.20; Ir -3.41 -1.82 -12.20; Ir -1.21 3.89 12.48; Ir -3.39 5.37 11.96; Ir 3.23 -4.42 12.48"}, "run_times": ["relaxations with the learned potential PET-MAD, which propose the guest's sites, 3 runs (108 to 144 atoms): 120 to 218 s each on 16 vCPUs (AMD EPYC, Intel Xeon).", "r²SCAN relaxation, 4 runs (108 to 109 atoms): 135 to 568 s each on 8 vCPUs (AMD EPYC).", "r²SCAN single point, with a search for lower electronic states, in the DFT code, 8 runs (108 to 144 atoms): 302 to 5,851 s each on 16 vCPUs (AMD EPYC, Intel Xeon).", "r²SCAN single point, with a search for lower electronic states, in the DFT code, 2 runs (108 to 144 atoms): 42 to 102 s each on one H200.", "PBEsol stresses of the perfect crystal, for its lattice, in the DFT code (1 atoms): 5 s on 16 vCPUs (AMD EPYC).", "PBEsol single point, with a search for lower electronic states, in the DFT code, 2 runs (108 atoms): 139 to 231 s each on 8 vCPUs (AMD EPYC).", "RPBE stresses of the perfect crystal, for its lattice, in the DFT code (1 atoms): 5 s on 16 vCPUs (AMD EPYC).", "RPBE single point, with a search for lower electronic states, in the DFT code, 2 runs (108 atoms): 145 to 253 s each on 8 vCPUs (AMD EPYC).", "r²SCAN relaxation, 8 runs (144 atoms): 392 to 2,085 s each on 16 vCPUs (AMD EPYC, Intel Xeon).", "PBEsol single point, with a search for lower electronic states, in the DFT code, 3 runs (144 atoms): 22 to 32 s each on one H100.", "PBEsol single point, with a search for lower electronic states, in the DFT code, 2 runs (144 atoms): 26 to 38 s each on one H200.", "RPBE single point, with a search for lower electronic states, in the DFT code, 3 runs (144 atoms): 32 to 44 s each on one H100.", "RPBE single point, with a search for lower electronic states, in the DFT code, 2 runs (144 atoms): 22 to 40 s each on one H200.", "r²SCAN relaxation (144 atoms): 23 s on one H200.", "r²SCAN relaxation, 5 runs (144 atoms): 18 to 36 s each on one H100.", "r²SCAN single point, with a search for lower electronic states, in the DFT code, 3 runs (144 atoms): 115 to 121 s each on one H100."]}